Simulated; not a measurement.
{"material": "amorphous Al₆₉Sr₂₅Si₆ oxide", "family": "silicate, aluminate and oxynitride glasses", "design": {"Al": 69, "Mg": 0, "Sr": 25, "La": 0, "Y": 0, "Sc": 0, "Ta": 0, "Ti": 0, "nitrogen": 0}, "nominal_atomic_percent": {"Al": 28.69, "Sr": 10.39, "Si": 2.5, "O": 58.42}, "method": "One small cell of this glass, which a learned potential quenched from the melt. r²SCAN in the DFT code relaxed the atoms without spin, in a cell whose volume the potential had set, and HSE06 was run on the result. A gap lies between a cell's highest filled and lowest empty levels at Γ, so tail and defect states count. The formation energy is from the elements' crystals and O₂ and N₂ molecules, with no correction. The quench is many orders of magnitude faster than any real melt's, and the glass has no hydrogen or pores, so a deposited film may be denser or lighter. This composition may crystallise or unmix when it is really melted.", "check_against_measurements": "None of these values has been checked against measurements.", "atoms_in_the_cell": {"Al": 22, "O": 45, "Si": 2, "Sr": 8}, "shows_crystalline_order": false, "formation_energy_ev_per_atom": -3.189, "r2scan_gap_ev": 4.168, "hse06_gap_ev": 5.215, "relaxation": {"converged": true, "steps": 8, "energy_change_ev": -0.08, "largest_force_left_ev_per_angstrom": 0.064}, "structure_from_the_learned_potential": {"cubic_cell_side_angstrom": 10.182, "positions_angstrom": {"Al": [[0.36, 7.141, 8.597], [8.867, 2.062, 1.187], [1.219, 5.737, 0.707], [8.045, 0.74, 5.395], [0.015, 7.541, 2.991], [5.955, 7.617, 8.535], [0.27, 1.846, 3.464], [4.02, 4.343, 0.97], [6.886, 9.929, 0.281], [1.65, 3.0, 1.53], [4.565, 5.393, 8.249], [8.118, 3.405, 4.345], [0.877, 7.654, 6.029], [3.45, 5.223, 5.829], [5.759, 5.623, 3.43], [3.226, 3.057, 7.991], [0.675, 5.027, 3.94], [9.682, 4.188, 9.384], [7.146, 8.816, 3.051], [4.292, 0.092, 8.816], [3.086, 7.838, 8.585], [0.503, 4.358, 6.61]], "O": [[1.682, 7.13, 9.828], [4.253, 4.032, 6.89], [9.346, 8.502, 8.732], [4.642, 8.799, 7.811], [9.668, 1.199, 4.901], [0.328, 6.787, 4.526], [1.581, 8.309, 7.637], [2.069, 8.771, 5.172], [1.842, 4.837, 5.319], [8.229, 0.371, 7.181], [8.427, 0.604, 0.347], [3.479, 6.432, 7.15], [0.329, 6.17, 7.078], [4.014, 4.049, 9.354], [8.432, 3.398, 0.136], [3.143, 9.352, 9.806], [9.587, 4.229, 5.051], [7.174, 4.862, 4.101], [7.225, 2.317, 5.413], [8.633, 2.5, 2.89], [5.47, 4.931, 1.808], [9.236, 3.946, 7.712], [3.803, 9.452, 3.355], [1.325, 8.696, 2.583], [8.69, 8.188, 2.458], [3.385, 2.764, 1.532], [1.011, 3.97, 0.18], [7.166, 8.085, 7.214], [6.14, 7.339, 3.098], [7.062, 9.702, 4.576], [0.249, 5.938, 2.234], [6.306, 9.902, 1.938], [1.056, 3.461, 3.134], [0.453, 1.62, 1.544], [4.474, 5.844, 4.582], [5.79, 0.716, 9.474], [1.806, 0.892, 3.859], [9.716, 5.93, 9.73], [1.57, 3.19, 7.433], [2.806, 5.501, 1.452], [6.724, 8.221, 10.001], [9.536, 8.596, 6.152], [6.281, 5.814, 8.089], [4.422, 6.828, 9.411], [3.487, 1.344, 7.906]], "Si": [[2.226, 9.507, 3.717], [8.534, 8.954, 7.381]], "Sr": [[7.679, 6.196, 0.973], [4.91, 1.384, 2.909], [7.129, 2.445, 8.114], [4.868, 8.25, 5.38], [8.028, 5.896, 6.317], [1.272, 0.669, 6.56], [4.071, 7.752, 1.457], [0.637, 9.619, 0.317]]}}, "structure_relaxed_by_dft": {"cubic_cell_side_angstrom": 10.182, "positions_angstrom": {"Al": [[0.335, 7.134, 8.6], [8.869, 2.045, 1.193], [1.186, 5.75, 0.708], [8.114, 0.74, 5.372], [0.023, 7.544, 3.006], [5.925, 7.622, 8.558], [0.317, 1.83, 3.439], [3.994, 4.389, 0.953], [6.881, 9.911, 0.303], [1.647, 3.022, 1.505], [4.535, 5.417, 8.229], [8.134, 3.418, 4.337], [0.879, 7.653, 6.041], [3.454, 5.224, 5.814], [5.756, 5.639, 3.419], [3.232, 3.064, 7.978], [0.702, 5.022, 3.941], [9.66, 4.185, 9.375], [7.158, 8.843, 3.081], [4.285, 0.096, 8.836], [3.059, 7.858, 8.594], [0.505, 4.344, 6.606]], "O": [[1.643, 7.139, 9.831], [4.248, 4.043, 6.883], [9.332, 8.506, 8.739], [4.609, 8.806, 7.831], [9.763, 1.085, 4.851], [0.434, 6.782, 4.513], [1.547, 8.33, 7.65], [2.011, 8.851, 5.196], [1.858, 4.773, 5.318], [8.337, 0.365, 7.158], [8.427, 0.577, 0.364], [3.445, 6.448, 7.121], [0.351, 6.152, 7.087], [3.979, 4.085, 9.342], [8.431, 3.358, 0.119], [3.133, 9.368, 9.836], [9.593, 4.244, 5.042], [7.161, 4.84, 4.061], [7.341, 2.327, 5.464], [8.665, 2.469, 2.905], [5.44, 5.002, 1.78], [9.231, 3.93, 7.702], [3.804, 9.347, 3.389], [1.318, 8.712, 2.599], [8.709, 8.228, 2.48], [3.378, 2.79, 1.483], [0.993, 3.989, 0.165], [7.128, 8.139, 7.258], [6.187, 7.348, 3.134], [7.078, 9.723, 4.599], [0.197, 5.943, 2.224], [6.308, 9.919, 1.962], [1.064, 3.466, 3.112], [0.469, 1.622, 1.517], [4.475, 5.858, 4.571], [5.808, 0.7, 9.466], [1.919, 0.924, 3.754], [9.674, 5.925, 9.715], [1.564, 3.176, 7.45], [2.761, 5.509, 1.469], [6.668, 8.199, 10.058], [9.463, 8.471, 6.128], [6.241, 5.856, 8.043], [4.38, 6.836, 9.399], [3.481, 1.346, 7.924]], "Si": [[2.231, 9.509, 3.723], [8.536, 8.936, 7.373]], "Sr": [[7.719, 6.214, 1.033], [4.757, 1.314, 2.841], [7.2, 2.384, 8.126], [4.874, 8.256, 5.418], [8.013, 5.925, 6.325], [1.287, 0.682, 6.608], [4.118, 7.737, 1.457], [0.634, 9.61, 0.33]]}}, "run_times": ["a learned potential's quench at 7 K/ps in LAMMPS, 4 melts to a run, 4 runs (397 to 399 atoms): 2,325 to 3,598 s each on 4 vCPUs (AMD EPYC, Intel Xeon).", "a learned potential's quench of 6 small cells in LAMMPS (77 atoms): 228 s on 4 vCPUs (AMD EPYC).", "r²SCAN relaxation, 6 runs (77 to 82 atoms): 25 to 103 s each on 16 vCPUs (AMD EPYC, Intel Xeon).", "r²SCAN single point, 6 runs (77 to 82 atoms): 7 to 16 s each on 16 vCPUs (AMD EPYC, Intel Xeon).", "HSE06 single point, 6 runs (77 to 82 atoms): 13 to 70 s each on 16 vCPUs (AMD EPYC, Intel Xeon)."]}